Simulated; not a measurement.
{"material": "I4/mcm CuAl₂(211) on P-4m2 InGaSb₂(100) [zincblende (110)]", "family": "metals on semiconductors and insulators", "design": {"substrate": "InGaSb2", "film": "CuAl2", "fit": 1}, "method": "One abrupt interface between two stoichiometric slabs in vacuum, at 0 K, with the film strained to the substrate. Indices are on the axes of each space group's standard setting. Each crystal was relaxed beforehand in r²SCAN+rVV10 in VASP. The learned potential PET-MAD ranked its faces and endings, and with D3 chose the arrangement, and but for magnetic metals and some other magnets set the film's thinning and inner displacements and each slab's far face, which DFT holds as they are. r²SCAN+rVV10 in our DFT code (PAW, 480 eV, dipole correction) relaxed up to 6 Å on each side of the interface, and the same atoms of each slab alone, for up to three pairs of endings. The values are those of the pair with the highest work of separation less the cost of its two cuts, which is the potential's less what the bare slabs gain in DFT. Band edges are those of the unstrained bulk crystals in HSE06, plus any spin–orbit shift from r²SCAN in VASP, lined up by the atoms' potentials in each slab's middle, and followed to the interface along any field there.", "check_against_measurements": {"summary": "The barriers were compared with published measurements on 249 pairs, whatever face was measured and with a pair's two barriers related by its measured gap, and were 0.45 eV off for electrons and 0.53 for holes (root mean square), with the largest misses on wide gaps. Their differences between two substrates under one metal beat predicting none, though for electrons only narrowly without the gaps of over 5 eV, but those between two metals on one substrate didn't: they were 0.44 eV off against 0.38, though 70% of those measured at 0.2 eV or more had the right sign. The works were compared with those of 62 pairs, mostly from liquid drops on ceramics or glass and then raised by 28% (the median by which the solid metals' calculated surface energies exceed their liquids' measured surface tensions), and were 0.76 J/m² too high on average, most of all on nitrides, SiC and diamond, and their differences were worse than predicting none (1.04 against 0.54 J/m²). The dipole is unchecked. Where two metals' barriers were calculated to differ by 0.65 eV or more, the measured difference was typically a third of that, so a ranking of metals is the calculation's, and may not hold in real contacts. The 25 electron barriers that were calculated at 0.6 eV or less, with 1.5 eV or more for holes, were 0.5 eV too low on average. About a fifth of the library was added after this comparison: most of its magnets, ordered alloys and semimetals, every crystal of over 24 atoms, and those with Pr, Nd or a noble gas. Eleven electron barriers with those metals, seven of them Cr's, were then 0.77 eV off, or 0.43 without Cr on BN, which was 2.2 eV too low. Three more were stopped unfinished.", "properties": {"electron barrier": {"bar": "missed, with an error in a change of substrate of 0.63 eV, against a bar of 0.40 and 1.31 for predicting no change", "least_change_taken_as_resolved": "0.65 eV"}, "hole barrier": {"bar": "missed, with an error in a change of substrate of 0.80 eV, against a bar of 0.40 and 1.71 for predicting no change", "least_change_taken_as_resolved": "0.8 eV"}}, "failed": {"a barrier's change between two metals on one substrate": "an error of 0.44 eV, against a bar of 0.40 and 0.38 for predicting no change", "work of separation": "an error in a change of 1.04 J/m², against a bar of 0.45 and 0.54 for predicting no change"}}, "known_limit": "Against measurements of liquid metals on crystals with a gap, this method's works of separation did worse than predicting no change. They are those of ideal, clean faces, and can be many times the measured ones, above all on diamond, SiC and nitrides.", "warnings": ["Under this face, InGaSb₂'s ordered cell has planes with unlike shares of In and Ga, where a random alloy's are alike. So its bare levels and the values belong to this ordering and ending, and needn't be the alloy's.", "InGaSb₂ is a small ordered cell, which stands for a crystal whose mixed atoms are usually disordered. Its gap and band edges may differ from a random one's by a few tenths of an eV.", "Nothing tests how far the two crystals would react in time, or whether this interface could be grown. Other faces, endings or oxygen contents can give very different values."], "caution": "Some of these results are doubtful; see the notes after them.", "substrate": {"formula": "InGaSb2", "space_group": "P-4m2", "lattice_lengths_A": [4.445, 4.445, 6.388], "face": "(100)", "cells_in_the_ending": 1, "outer_planes_before_relaxing": "InSb, GaSb at 2.2 Å", "on_the_relaxed_bare_face": "each element's outermost atom lies at a depth of 0.0 Å for Sb, 0.7 Å for In and 2.4 Å for Ga", "hse06_gap_eV": 0.11, "r2scan_rvv10_gap_without_spin_orbit_coupling_eV": 0.06, "spin_orbit_coupling_included": true, "bare_ionisation_energy_eV": 4.44, "bare_electron_affinity_eV": 4.33}, "film": {"formula": "CuAl2", "space_group": "I4/mcm", "lattice_lengths_A": [5.99, 5.99, 4.791], "face": "(211)", "cells_in_the_ending": 1, "outer_planes_before_relaxing": "CuAl, Al₂ at 0.6 Å, CuAl at 1.1 Å, CuAl at 2.4 Å", "on_the_relaxed_bare_face": "each element's outermost atom lies at a depth of 0.0 Å for Cu and 0.4 Å for Al", "note": "The lattice lengths are the unstrained crystal's, and the bare levels the strained film's.", "bare_work_function_eV": 4.25}, "fit": "3 cells of CuAl₂(211) on 4 of InGaSb₂(100), with [01-1] along [011], in 113.6 Å² and 170 atoms; the film is strained by +2.1% and +0.8% in the plane and −1.4% along its normal", "values": {"electron_barrier_eV": -0.04, "hole_barrier_eV": 0.16, "work_of_separation_J_per_m2": 1.1, "shortest_distance_across_A": 2.53, "interface_dipole_eV": -0.04}, "standard_errors": {"work_of_separation_J_per_m2": 0.01, "electron_barrier_eV": 0.2, "hole_barrier_eV": 0.2, "interface_dipole_eV": 0.22, "shortest_distance_across_A": 0.05}, "definitions": {"electron_barrier_eV": "The substrate's conduction edge less the Fermi level.", "hole_barrier_eV": "The Fermi level less the substrate's valence edge.", "work_of_separation_J_per_m2": "The energy to part the interface into two relaxed slabs, with the film still strained.", "shortest_distance_across_A": "The shortest distance between an atom of the substrate and one of the film.", "interface_dipole_eV": "How far joining raises the film's levels against the substrate's, from where a common vacuum level puts them.", "standard_errors": "Rough allowances for tied endings, a field in a slab, charge in r²SCAN's bands or a semimetal's gap on the k-mesh. They aren't statistical, and leave out the method's own error."}, "search": ["the learned potential PET-MAD, with D3's dispersion, relaxed 32 placings of 2 pairs of endings, and has a work of separation of 1.17 J/m² for this one", "InGaSb₂ ends, before relaxing and in one cell of its face, in InSb, GaSb at 2.2 Å", "CuAl₂ ends, before relaxing and in one cell of its face, in CuAl, Al₂ at 0.6 Å, CuAl at 1.1 Å, CuAl at 2.4 Å", "InGaSb₂'s indices are on its ordered cell's axes, and its (100) is the (110) face of its parent zincblende"], "other_endings": ["in the same DFT with InGaSb₂ ending in GaSb, InSb at 2.2 Å, which ranks 0.01 J/m² behind: electron barrier −0.02 eV, hole barrier 0.13 eV, dipole −0.21 eV and work of separation 1.09 J/m², with a bare ionisation energy of 4.59 eV for InGaSb₂ and Cu–Ga nearest across (its joined cell's furthest atom, of Ga, moved 1.36 Å; less sure, for charge in r²SCAN's own bands, a negative barrier and a rearranged joined cell)", "another pair of endings ties with the first, in this ranking or in the potential's alone, so its values could have come first"], "bonding": "shortest distance across 2.53 Å (Cu–Sb, the film's atom first); contacts within 1.17 times their covalent radii and 0.7 Å of both atoms' shortest: Cu–Sb 2.6 per nm² at 2.53–2.66 Å, Cu–In 2.6 per nm² at 2.56–2.79 Å, Al–Sb 4.4 per nm² at 2.71–2.99 Å, Al–In 6.2 per nm² at 2.84–3.05 Å", "structure": {"cell_A": [[4.445, 6.388, 0.0], [-13.334, 6.388, 0.0], [0.0, 0.0, 46.08]], "symbols": "Ga Sb In Sb Ga Sb In Sb Ga Sb In Sb Ga Sb In Sb Ga Sb In Sb Ga Sb In Sb Ga Sb In Sb Ga Sb In Sb Ga Sb In Sb Ga Sb In Sb Ga Sb In Sb Ga Sb In Sb Ga Sb In Sb Ga Sb In Sb Ga Sb In Sb Ga Sb In Sb Ga Sb In Sb Ga Sb In Sb Ga Sb In Sb Ga Sb In Sb Cu Al Al Al Al Cu Cu Al Al Al Al Cu Cu Al Al Al Al Cu Cu Al Al Al Al Cu Cu Al Al Al Al Cu Cu Al Al Al Al Cu Cu Al Al Al Al Cu Cu Al Al Al Al Cu Cu Al Al Al Al Cu Cu Al Al Al Al Cu Cu Al Al Al Al Cu Cu Al Al Al Al Cu Cu Al Al Al Al Cu Cu Al Al Al Al Cu Cu Al Al Al Al Cu", "substrate_atoms": 80, "positions_from_the_learned_potential_A": [[-6.67, 9.15, 7.68], [-8.89, 7.95, 6.82], [-8.89, 6.47, 9.25], [-6.67, 11.12, 9.41], [-6.67, 9.58, 11.58], [-8.89, 8.1, 11.58], [-8.89, 6.39, 13.8], [-6.67, 11.07, 13.8], [-6.67, 9.58, 16.02], [-8.89, 8.1, 16.02], [-8.89, 6.39, 18.24], [-6.67, 11.07, 18.24], [-6.67, 9.58, 20.47], [-8.89, 8.1, 20.47], [-8.91, 6.38, 22.7], [-6.7, 11.05, 22.74], [-6.69, 9.47, 24.91], [-8.96, 8.04, 24.99], [-9.25, 6.59, 27.43], [-6.25, 10.14, 27.54], [-2.23, 9.15, 7.68], [-4.45, 7.95, 6.82], [-4.44, 6.47, 9.25], [-6.67, 4.74, 9.41], [-6.67, 3.19, 11.58], [-4.44, 8.1, 11.58], [-4.44, 6.39, 13.8], [-6.67, 4.68, 13.8], [-6.67, 3.19, 16.02], [-4.44, 8.1, 16.02], [-4.44, 6.39, 18.24], [-6.67, 4.68, 18.24], [-6.67, 3.19, 20.47], [-4.44, 8.1, 20.47], [-4.43, 6.35, 22.64], [-6.67, 4.69, 22.64], [-6.72, 3.25, 24.86], [-4.43, 8.1, 24.79], [-4.58, 6.55, 27.1], [-6.85, 4.86, 26.95], [-11.11, 9.15, 7.68], [-0.0, 1.56, 6.82], [0.0, 0.08, 9.25], [2.22, 4.74, 9.41], [2.22, 3.19, 11.58], [-0.0, 1.71, 11.58], [0.0, 0.0, 13.8], [2.22, 4.68, 13.8], [2.22, 3.19, 16.02], [-0.0, 1.71, 16.02], [0.0, 0.0, 18.24], [2.22, 4.68, 18.24], [2.22, 3.19, 20.47], [-0.0, 1.71, 20.47], [0.01, 0.04, 22.72], [2.23, 4.75, 22.62], [2.26, 3.26, 24.77], [0.06, 1.78, 24.94], [-0.13, 0.55, 27.47], [2.51, 4.76, 26.92], [-2.23, 2.76, 7.68], [-0.0, 7.95, 6.82], [0.0, 6.47, 9.25], [-2.22, 4.74, 9.41], [-2.22, 3.19, 11.58], [0.0, 8.1, 11.58], [0.0, 6.39, 13.8], [-2.22, 4.68, 13.8], [-2.22, 3.19, 16.02], [0.0, 8.1, 16.02], [0.0, 6.39, 18.24], [-2.22, 4.68, 18.24], [-2.22, 3.19, 20.47], [0.0, 8.1, 20.47], [-0.01, 6.44, 22.74], [-2.2, 4.68, 22.67], [-2.2, 3.18, 24.86], [-0.03, 8.16, 24.99], [0.3, 6.59, 27.29], [-2.4, 4.76, 27.0], [-6.93, 7.78, 39.26], [-10.49, 5.66, 38.87], [-5.05, 9.19, 38.63], [-9.38, 8.43, 38.77], [-7.8, 5.67, 38.5], [-7.38, 9.98, 38.28], [-3.31, 9.96, 37.04], [-7.04, 7.87, 36.79], [-10.16, 7.17, 36.47], [-5.72, 10.7, 36.35], [-8.83, 9.96, 36.13], [-8.09, 5.72, 35.91], [-8.46, 7.83, 34.73], [-3.29, 9.96, 34.52], [-6.41, 9.25, 34.24], [-6.44, 6.4, 34.13], [-9.55, 5.71, 33.82], [-8.82, 9.92, 33.59], [-4.75, 9.97, 32.5], [-8.46, 7.78, 32.21], [-7.09, 4.94, 31.92], [-7.13, 10.6, 31.81], [-5.79, 7.86, 31.52], [-9.54, 5.67, 31.26], [-9.89, 7.68, 29.92], [-4.59, 9.93, 30.01], [-7.97, 9.33, 29.56], [-7.64, 6.54, 29.82], [-11.34, 5.68, 29.38], [-5.73, 7.98, 29.01], [-2.49, 5.65, 39.26], [-6.04, 3.53, 38.87], [-0.6, 7.06, 38.63], [-4.93, 6.3, 38.77], [-3.35, 3.54, 38.5], [-2.94, 7.85, 38.28], [1.13, 7.83, 37.04], [-2.59, 5.74, 36.79], [-5.71, 5.04, 36.47], [-1.27, 8.57, 36.35], [-4.39, 7.83, 36.13], [-3.65, 3.59, 35.91], [-4.02, 5.7, 34.73], [1.15, 7.83, 34.52], [-1.97, 7.12, 34.24], [-1.99, 4.27, 34.13], [-5.09, 3.58, 33.8], [-4.39, 7.83, 33.63], [-0.28, 7.83, 32.43], [-3.98, 5.74, 32.22], [-2.67, 2.82, 31.95], [-2.66, 8.56, 31.94], [-1.36, 5.67, 31.57], [-5.03, 3.6, 31.24], [-5.33, 5.76, 30.1], [-0.44, 7.86, 29.89], [-3.3, 7.27, 29.67], [-3.32, 4.21, 29.55], [-6.53, 3.54, 29.26], [-1.28, 5.7, 29.12], [1.96, 3.52, 39.26], [-1.6, 1.4, 38.87], [-9.49, 11.32, 38.63], [-0.49, 4.17, 38.77], [-12.24, 7.8, 38.5], [1.51, 5.72, 38.28], [-7.76, 12.09, 37.04], [1.85, 3.61, 36.79], [-1.27, 2.91, 36.47], [3.17, 6.44, 36.35], [0.06, 5.7, 36.13], [0.8, 1.46, 35.91], [0.43, 3.57, 34.73], [-7.74, 12.09, 34.52], [2.48, 4.99, 34.24], [-10.88, 8.53, 34.13], [-0.67, 1.42, 33.87], [0.07, 5.7, 33.62], [-9.19, 12.03, 32.5], [0.45, 3.52, 32.28], [-11.56, 7.07, 31.95], [1.76, 6.38, 31.86], [-10.29, 9.8, 31.54], [-0.63, 1.38, 31.37], [-0.98, 3.52, 30.21], [3.82, 5.59, 30.04], [1.05, 4.85, 29.72], [1.01, 2.04, 29.6], [-2.14, 1.46, 29.34], [-10.36, 9.87, 29.04]], "relaxed_positions_A": [[-6.67, 9.15, 7.68], [-8.89, 7.95, 6.82], [-8.89, 6.47, 9.25], [-6.67, 11.12, 9.41], [-6.67, 9.58, 11.58], [-8.89, 8.1, 11.58], [-8.89, 6.39, 13.8], [-6.67, 11.07, 13.8], [-6.67, 9.58, 16.02], [-8.89, 8.1, 16.02], [-8.89, 6.39, 18.24], [-6.67, 11.07, 18.24], [-6.67, 9.58, 20.47], [-8.89, 8.1, 20.47], [-8.9, 6.37, 22.7], [-6.7, 11.07, 22.72], [-6.68, 9.48, 24.88], [-8.97, 8.07, 24.95], [-9.31, 6.7, 27.43], [-6.22, 10.08, 27.54], [-2.23, 9.15, 7.68], [-4.45, 7.95, 6.82], [-4.44, 6.47, 9.25], [-6.67, 4.74, 9.41], [-6.67, 3.19, 11.58], [-4.44, 8.1, 11.58], [-4.44, 6.39, 13.8], [-6.67, 4.68, 13.8], [-6.67, 3.19, 16.02], [-4.44, 8.1, 16.02], [-4.44, 6.39, 18.24], [-6.67, 4.68, 18.24], [-6.67, 3.19, 20.47], [-4.44, 8.1, 20.47], [-4.45, 6.32, 22.61], [-6.69, 4.66, 22.65], [-6.77, 3.21, 24.87], [-4.47, 8.05, 24.77], [-4.67, 6.53, 27.1], [-6.95, 4.83, 26.98], [-11.11, 9.15, 7.68], [-0.0, 1.56, 6.82], [0.0, 0.08, 9.25], [2.22, 4.74, 9.41], [2.22, 3.19, 11.58], [0.0, 1.71, 11.58], [0.0, 0.0, 13.8], [2.22, 4.68, 13.8], [2.22, 3.19, 16.02], [0.0, 1.71, 16.02], [0.0, 0.0, 18.24], [2.22, 4.68, 18.24], [2.22, 3.19, 20.47], [0.0, 1.71, 20.47], [0.01, 0.04, 22.72], [2.21, 4.76, 22.6], [2.24, 3.28, 24.76], [0.05, 1.78, 24.93], [-0.11, 0.58, 27.47], [2.56, 4.77, 26.92], [-2.23, 2.76, 7.68], [-0.0, 7.95, 6.82], [0.0, 6.47, 9.25], [-2.22, 4.74, 9.41], [-2.22, 3.19, 11.58], [0.0, 8.1, 11.58], [0.0, 6.39, 13.8], [-2.22, 4.68, 13.8], [-2.22, 3.19, 16.02], [0.0, 8.1, 16.02], [0.0, 6.39, 18.24], [-2.22, 4.68, 18.24], [-2.22, 3.19, 20.47], [0.0, 8.1, 20.47], [-0.03, 6.43, 22.74], [-2.21, 4.66, 22.67], [-2.22, 3.16, 24.87], [-0.05, 8.14, 24.99], [0.25, 6.5, 27.26], [-2.48, 4.76, 27.01], [-6.93, 7.81, 39.3], [-10.49, 5.69, 38.9], [-5.05, 9.22, 38.66], [-9.38, 8.46, 38.8], [-7.8, 5.7, 38.53], [-7.38, 10.01, 38.31], [-3.31, 9.99, 37.07], [-7.04, 7.9, 36.82], [-10.16, 7.2, 36.5], [-5.72, 10.74, 36.39], [-8.83, 9.99, 36.16], [-8.09, 5.75, 35.94], [-8.46, 7.86, 34.76], [-3.29, 9.99, 34.55], [-6.41, 9.28, 34.27], [-6.44, 6.43, 34.16], [-9.55, 5.73, 33.84], [-8.81, 9.94, 33.62], [-4.74, 9.98, 32.54], [-8.42, 7.81, 32.23], [-7.08, 4.94, 31.95], [-7.14, 10.6, 31.83], [-5.77, 7.87, 31.54], [-9.52, 5.67, 31.28], [-9.86, 7.72, 29.97], [-4.62, 9.92, 30.06], [-7.93, 9.31, 29.58], [-7.64, 6.52, 29.81], [-11.23, 5.66, 29.36], [-5.69, 7.95, 29.04], [-2.49, 5.68, 39.3], [-6.04, 3.56, 38.9], [-0.6, 7.09, 38.66], [-4.93, 6.33, 38.8], [-3.35, 3.57, 38.53], [-2.94, 7.88, 38.31], [1.13, 7.86, 37.07], [-2.59, 5.77, 36.82], [-5.71, 5.07, 36.5], [-1.27, 8.61, 36.39], [-4.39, 7.86, 36.16], [-3.65, 3.62, 35.94], [-4.02, 5.73, 34.76], [1.15, 7.87, 34.55], [-1.97, 7.15, 34.27], [-1.99, 4.3, 34.16], [-5.1, 3.61, 33.83], [-4.38, 7.87, 33.68], [-0.27, 7.84, 32.45], [-4.0, 5.76, 32.26], [-2.65, 2.85, 31.98], [-2.65, 8.56, 31.95], [-1.38, 5.7, 31.58], [-5.01, 3.58, 31.27], [-5.34, 5.74, 30.15], [-0.34, 7.8, 29.91], [-3.3, 7.19, 29.74], [-3.3, 4.15, 29.56], [-6.51, 3.53, 29.31], [-1.3, 5.68, 29.13], [1.96, 3.56, 39.3], [-1.6, 1.44, 38.9], [-9.49, 11.35, 38.66], [-0.49, 4.2, 38.8], [-12.24, 7.83, 38.53], [1.51, 5.75, 38.31], [-7.76, 12.12, 37.07], [1.85, 3.64, 36.82], [-1.27, 2.94, 36.5], [3.17, 6.48, 36.39], [0.06, 5.73, 36.16], [0.8, 1.49, 35.94], [0.43, 3.6, 34.76], [-7.74, 12.12, 34.55], [2.48, 5.02, 34.27], [-10.88, 8.56, 34.16], [-0.67, 1.46, 33.9], [0.08, 5.74, 33.65], [-9.18, 12.06, 32.56], [0.45, 3.56, 32.33], [-11.55, 7.07, 31.96], [1.79, 6.43, 31.89], [-10.26, 9.84, 31.55], [-0.58, 1.42, 31.43], [-0.95, 3.54, 30.27], [3.95, 5.63, 30.1], [1.06, 4.91, 29.79], [1.02, 2.05, 29.62], [-2.07, 1.45, 29.42], [-10.35, 9.92, 29.08]], "largest_force_eV_per_A": 0.021}, "notes_on_the_results": {"warnings": ["r²SCAN inverts InGaSb₂'s bands, at least with spin–orbit coupling, so its shifts are those of its p and s levels at Γ, which were told apart once beforehand. Its edges are less sure for that.", "The Fermi level has reached r²SCAN's own conduction band, whose carriers hold it back, so the barriers are less sure. The edges are read just behind the relaxed atoms.", "A negative barrier's size isn't reliable, since the edges were corrected after the charge had settled, and the k-mesh misses the band's extremum. It means that there is little or no barrier, and that the other is about the gap."]}, "run_times": ["structure search with the learned potential PET-MAD and D3 (170 atoms): 359 s on 16 vCPUs (AMD EPYC).", "r²SCAN+rVV10 potentials and edges of a bulk crystal in our DFT code (4 atoms): 4 s on 16 vCPUs (AMD EPYC).", "HSE06 band edges of a bulk crystal in our DFT code (4 atoms): 6 s on 16 vCPUs (AMD EPYC).", "r²SCAN+rVV10 relaxation of a slab in our DFT code, 5 runs (80 to 170 atoms): 89 to 527 s each on 16 vCPUs (Intel Xeon).", "r²SCAN+rVV10 single point of a slab in our DFT code, 5 runs (80 to 170 atoms): 79 to 311 s each on 16 vCPUs (Intel Xeon)."]}